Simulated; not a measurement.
{"reaction": "MoHCp(CO)3 + SiCl2 → Mo(SiHCl2)Cp(CO)3", "what": "Insertion in the gas: SiCl2 inserts into the Mo–H bond.", "abbreviations": {"Cp": "cyclopentadienyl, C5H5"}, "about": "One reaction of two uncharged molecules in the gas. The first is a precursor for atomic layer or chemical vapour deposition, a fragment of one or the product of its earlier exchanges, and the other a co-reactant, etchant, by-product or radical that it may meet. Such reactions run where doses overlap, and are only analogues of those on a surface. The reaction was listed by rule, so the same pair may react faster in another way, and its molecules may never have been made. Each is taken as a monomer, though some, such as BH3 and many of Al's, dimerise. Formulas show which atoms are joined, and no multiple bonds.", "method": {"program": "PySCF 2.15.1, in Gaussian basis sets with density fitting. Elements beyond Kr have scalar-relativistic core potentials, and lighter ones no relativity.", "search": "The learned potential OrbMol-v2 searched each molecule's shapes, conformers and spins. It sought the path from random guesses with the bonds half made, and by drawing the free molecules together, and followed each saddle down on both sides. Isomers of one complex are taken to interconvert freely.", "structures": "The lowest few forms of each molecule and the lowest path's saddles were relaxed in ωB97X-D3(BJ), in def2-TZVP with def2-SVP on C and H. So were that path's intermediates, and the reactants' complex and the deepest one where the potential binds them by over 34 kJ/mol, in one whole spin. That functional also gave the harmonic vibrations (by finite differences), the dipoles, the Mayer bond orders and the Hirshfeld charges, whose free atoms are spherical, spin-restricted Hartree–Fock ones.", "energies": "Single points on those structures in def2-TZVPD, with no counterpoise correction. ωB97M-V is the main method, and each molecule has the spin that is lowest in it. Open shells are unrestricted, and so is a singlet saddle, pair's complex or molecule with a partly filled d shell, where ωB97X-D3(BJ) finds that lower. Those states were tested for stability only in that functional, from which the others start. The d⁰ molecules of Cr, Ru and Os were tested too, unless a doubt says otherwise, but are taken as open shells only where all four functionals prefer that by 8 kJ/mol or more, since exact exchange favours it. Other singlet molecules are restricted and untested. r²SCAN has no exact exchange, and usually puts barriers too low. Spin–orbit coupling is left out, but for the levels of free O, OH and halogen atoms, which are from separate first-order PBE0 runs in our DFT code.", "thermal_terms": "Ideal gases at 1 bar, of rigid rotors with unscaled harmonic vibrations, each in one conformer. The entropy of modes under about 100 cm⁻¹ is damped by Grimme's formula. All the methods share these terms.", "rates": "Transition-state theory from the free reactants over each saddle, with Eckart's tunnelling. That is in series with their meeting, as hard spheres 5 Å across, and with the products' parting, by detailed balance with such a meeting (or for a single product, with its falling apart at kT/h). They're forward rates, in the limit of high pressure, with any complex in a steady state. An error of 10 kJ/mol changes one eightfold at 300 °C. The shared entropies' error can be tenfold too, and isn't in the spread."}, "known_errors": ["Against measurements on small molecules, ωB97M-V missed three of our five marks. Its reaction enthalpies are off by 7 kJ/mol on average (8%) in 27 cases with no transition metal, which passed, and by 20 (24%) in 14 with one, which missed. Its 16 rates of abstraction are off threefold on average, which passed. Its 12 other rates are off twentyfold, and their changes between like cases by 106%, which missed. The worst are its only two of transition metals: Ti(NMe2)4 with NH3 is ten million times too slow, for no known reason, and Fe(CO)4 with H2, which changes spin, 20,000 times too fast. Its 20 activation energies are off by 7 kJ/mol (42%), which missed. In that order CCSD(T), which lacks that Ti case, is off by 6%, 16%, elevenfold, eightfold and 21%. Four more cases have no calculated rate. Nearly all the rates are of silanes and germanes, and none is of Mo, W, Ru, Rh or Ir, nor of an exchange between centres, a silylation, an addition to an oxo or a transfer of O.", "In 47 random cases with a rate, most of them small, a separate search from other random starts gave one over ten times higher in 1 (2%), by 300,000 times, and over ten times lower in 2.", "DFT refines only the potential's lowest saddle for a stage, unless that fails. "], "molecules": {"MoHCp(CO)3": {"spin": "singlet", "reacting_bonds": ["Mo–H 1.70 Å, order 0.72"], "charges_e": ["Mo +0.30"], "dipole_D": 3.69, "symmetry_number": 1}, "SiCl2": {"spin": "singlet", "dipole_D": 0.89, "symmetry_number": 2}, "Mo(SiHCl2)Cp(CO)3": {"spin": "singlet", "reacting_bonds": ["Mo–Si 2.49 Å, order 0.85", "Si–H 1.48 Å, order 0.95"], "charges_e": ["Mo +0.28", "Si +0.18"], "dipole_D": 4.82, "symmetry_number": 1}}, "the_parted_bond_in_the_product": "Mo–H 3.46 Å, order 0.00", "reaction_enthalpy_at_298_K_kJ_mol": {"ωB97M-V": -192.4, "PW6B95-D3(BJ)": -201.8, "PBE0-D3(BJ)": -212.1, "r²SCAN-D4": -208.7, "range": "19.7 kJ/mol, 10% of their mean size", "signs": "agree"}, "of_which_zero_point_kJ_mol": 11.0, "reaction_entropy_at_298_K_J_mol_K": -186.7, "ωB97M-V_reaction_free_energy_at_1_bar_kJ_mol": {"100 °C": -122.1, "200 °C": -102.6, "300 °C": -83.2, "400 °C": -63.8}, "paths": [{"whole_spin": "singlet", "tries": 176, "path": "The lowest found. A lower one may exist.", "stages": [{"imaginary_mode_cm-1": "275i", "enthalpy_over_the_free_reactants_at_298_K_kJ_mol": {"ωB97M-V": 46.5, "PW6B95-D3(BJ)": 23.9, "PBE0-D3(BJ)": 20.7, "r²SCAN-D4": 18.9, "range": "27.6 kJ/mol, 100% of their mean size", "signs": "agree"}, "of_which_zero_point_kJ_mol": 5.5, "entropy_at_298_K_J_mol_K": -183.0, "parting": ["Mo–H 1.90 Å, order 0.33"], "forming": ["Mo–Si 2.73 Å, order 0.54", "Si–H 1.59 Å, order 0.59"], "charge_on_the_first_reactants_atoms_e": 0.35, "structure_Å": "Mo 0.00 0.00 0.00; C -1.34 -0.26 1.93; H -1.92 0.55 2.36; C -0.03 -0.65 2.33; H 0.57 -0.16 3.09; C 0.40 -1.75 1.53; H 1.35 -2.26 1.61; C -0.67 -2.07 0.65; H -0.69 -2.91 -0.05; C -1.75 -1.15 0.89; H -2.72 -1.16 0.41; C 1.59 -0.36 -1.19; O 2.46 -0.65 -1.87; C -0.83 -0.46 -1.77; O -1.28 -0.67 -2.80; C -0.80 1.75 -0.61; O -1.34 2.71 -0.94; H 1.10 0.91 1.26; Cl 1.25 3.47 1.71; Si 1.86 1.97 0.36; Cl 3.67 1.25 1.17"}], "lowest_complexes_found": [{"what": "the reactants' complex", "enthalpy_over_the_free_reactants_at_298_K_kJ_mol": {"ωB97M-V": -36.6, "PW6B95-D3(BJ)": -46.0, "PBE0-D3(BJ)": -49.6, "r²SCAN-D4": -47.8, "range": "13.0 kJ/mol, 29% of their mean size", "signs": "agree"}, "entropy_at_298_K_J_mol_K": -170.8, "parting": ["Mo–H 1.75 Å, order 0.53"], "forming": ["Mo–Si 3.50 Å, order 0.19", "Si–H 1.81 Å, order 0.36"], "charge_on_the_first_reactants_atoms_e": 0.19}]}], "rates": {"°C": [100, 200, 300, 400], "log10_rate_constant_cm3_per_molecule_and_s": {"ωB97M-V": [-22.6, -21.1, -20.2, -19.5], "PW6B95-D3(BJ)": [-19.4, -18.6, -18.1, -17.7], "PBE0-D3(BJ)": [-19.0, -18.3, -17.8, -17.5], "r²SCAN-D4": [-18.7, -18.1, -17.7, -17.4], "range": [3.9, 3.0, 2.5, 2.1]}, "ωB97M-V_log10_chance_per_collision": [-13.0, -11.6, -10.7, -10.0], "ωB97M-V_limited_at_300_°C_by": "a saddle", "ωB97M-V_tunnelling_factor_at_the_highest_saddle": [1.0, 1.0, 1.0, 1.0]}, "doubts": ["A single product has to lose its energy in collisions, so at a reactor's low pressure the rate can be far lower, or the product may fall apart in another way."], "run_times": ["search over shapes, conformers and spins, with the learned potential OrbMol-v2, 3 runs (3 to 21 atoms): 10 to 163 s each on 4 vCPUs (AMD EPYC, Intel Xeon).", "ωB97X-D3(BJ) relaxations and vibrations, and single points in four functionals, in PySCF (18 atoms): 3,299 s on 8 vCPUs (AMD EPYC).", "ωB97X-D3(BJ) relaxations and vibrations, and single points in four functionals, in PySCF (3 atoms): 74 s on 4 vCPUs (AMD EPYC).", "ωB97X-D3(BJ) relaxations and vibrations, and single points in four functionals, in PySCF (21 atoms): 5,627 s on 16 vCPUs (AMD EPYC).", "search for a reaction's path, with the learned potential OrbMol-v2, 2 runs (21 atoms): 992 to 1,078 s each on 16 vCPUs (AMD EPYC).", "ωB97X-D3(BJ) saddle search and vibrations, and single points in four functionals, in PySCF (21 atoms): 2,687 s on 16 vCPUs (AMD EPYC).", "ωB97X-D3(BJ) relaxation of a complex, its vibrations, and single points in four functionals, in PySCF (21 atoms): 5,377 s on 16 vCPUs (AMD EPYC)."]}